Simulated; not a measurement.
{"property": "segregation of a dopant, solute or vacancy to a planar fault", "host": "SiC", "host_structure": "zinc-blende", "fault": "antiphase boundary on (1 1 0)", "guest": "Ga on a site of Si, at a charge of −1", "series": ["Guests on sites of Si at the antiphase boundary on (1 1 0) in zinc-blende SiC"], "definition": "A segregation energy is that of the cell with the guest at a site, less that with it at the reference, 8.5 Å from the fault's middle. A negative one means that the fault binds the guest. The two elements change places across the boundary, so that as built like atoms bond, as many of each. As the clean fault relaxed, its two sides moved 0.4 Å sideways from the ideal structure's. The cell has a uniform background of opposite charge, and no free carriers. The record is for this charge alone, which needn't be the stable one.", "method": "r²SCAN, with plane waves and PAW, in a fixed periodic cell of 352 sites, in which the faults lie 17 Å apart and the guest 10.7 Å from its images. The learned potential PET-MAD, which knows no charge, relaxed 23 starts, with the guest or its neighbours pushed off each site. r²SCAN relaxed every atom, from each ideal site, shaken and without symmetry. The plane waves faded out smoothly about a cutoff of 390 eV, with Gaussian smearing of 0.01 eV, and energies are taken to zero width. The k-mesh was 2×2×1, shifted off Γ. The DFT code's search for lower electronic states ran on each final structure, and included magnetic ones. HSE06 and PBEsol repeated the main sites as single points on r²SCAN's structures, at 390 and 390 eV. The structures were scaled by 1.000 for PBEsol, which brings the pure host to that functional's own volume. There is no spin–orbit coupling, and no vibration or temperature. Neighbours are listed out to 2.30 Å, or to 1.22 times the nearest one's distance if that is more.", "known_errors": "No segregation energy has been checked against a measurement. Wider or longer cells moved ten guests' energies by 0.003 eV (3%) on average, and at most by 0.019. A search with about three times the starts, and harder shakes, changed one of 32 cases drawn at random by over 0.01 eV: an interstitial H, by 0.08. None of those guests had a lone pair.", "doubts": ["Some of these results are doubtful; see the notes after them."], "segregation_energy_on_the_site_nearest_the_fault's_middle_eV": {"r2SCAN": 0.159, "HSE06": 0.164, "PBEsol": 0.072}, "agreement": "The methods agree on the sign. They span 0.092, or 70% of their mean size.", "lowest_site_near_the_fault": {"height_ang": -2.32, "segregation_energy_eV": {"r2SCAN": -0.076, "HSE06": -0.081, "PBEsol": -0.072}}, "sites": [{"height_ang": -0.87, "segregation_energy_eV": {"r2SCAN": 0.159, "HSE06": 0.164, "PBEsol": 0.072}, "r2SCAN": {"without_the_guest": {"neighbours_ang": "1 C at 1.869, 2 C at 1.894, 1 Si at 2.290"}, "neighbours_ang": "1 C at 1.982, 2 C at 2.002, 1 Si at 2.292", "move_off_the_site_ang": 0.01, "gap_on_a_mesh_that_misses_the_band_edges_eV": 0.82}}, {"height_ang": -2.32, "segregation_energy_eV": {"r2SCAN": -0.076, "HSE06": -0.081, "PBEsol": -0.072}, "r2SCAN": {"without_the_guest": {"neighbours_ang": "2 C at 1.884, 1 C at 1.900, 1 C at 1.925"}, "neighbours_ang": "2 C at 2.000, 1 C at 2.017, 1 C at 2.043", "move_off_the_site_ang": 0.03, "gap_on_a_mesh_that_misses_the_band_edges_eV": 0.86}}, {"height_ang": -3.91, "segregation_energy_eV": {"r2SCAN": 0.134}, "r2SCAN": {"without_the_guest": {"neighbours_ang": "1 C at 1.866, 1 C at 1.881, 2 C at 1.886"}, "neighbours_ang": "1 C at 1.985, 3 C at 1.993", "move_off_the_site_ang": 0.0, "gap_on_a_mesh_that_misses_the_band_edges_eV": 0.96}}, {"height_ang": -5.43, "segregation_energy_eV": {"r2SCAN": -0.033}, "r2SCAN": {"without_the_guest": {"neighbours_ang": "2 C at 1.886, 1 C at 1.891, 1 C at 1.899"}, "neighbours_ang": "2 C at 1.995, 1 C at 2.004, 1 C at 2.014", "move_off_the_site_ang": 0.01, "gap_on_a_mesh_that_misses_the_band_edges_eV": 1.07}}, {"height_ang": -6.98, "segregation_energy_eV": {"r2SCAN": 0.061}, "r2SCAN": {"without_the_guest": {"neighbours_ang": "2 C at 1.882, 2 C at 1.887"}, "neighbours_ang": "4 C at 1.995", "move_off_the_site_ang": 0.0, "gap_on_a_mesh_that_misses_the_band_edges_eV": 1.14}}, {"height_ang": 8.52, "role": "the reference", "stands_at_eV": 0.0, "r2SCAN": {"without_the_guest": {"neighbours_ang": "4 C at 1.888"}, "neighbours_ang": "2 C at 1.995, 2 C at 2.003", "move_off_the_site_ang": 0.0, "gap_on_a_mesh_that_misses_the_band_edges_eV": 1.21}}], "clean_fault_r2SCAN": {"energy_mJ_per_m2": 2265, "expansion_along_the_normal_ang": 0.091, "volume_for_each_site_ang3": 10.39}, "perfect_crystal_r2SCAN": {"space_group": "F-43m (216)", "unstrained_cell_to_which_the_indices_refer": {"a_ang": 4.356, "b_ang": 4.356, "c_ang": 4.356, "alpha": 90.0, "beta": 90.0, "gamma": 90.0}, "bulk_modulus_at_fixed_shape_and_sites_GPa": 227, "unstrained_gap_eV": 1.72}, "structures_r2SCAN": {"about": "The atoms are those nearest the guest, in Å from it, with z along the fault's normal.", "cell_ang": [[6.161, -8.713, 0.0], [6.161, 8.713, 0.0], [0.0, 0.0, 34.066]], "at_a_height_of_-0.87_ang": ["Ga 0.000 0.000 0.000", "C 0.000 -1.145 -1.617", "C -1.618 1.170 0.145", "C 1.618 1.170 0.145", "Si 0.000 -1.480 1.749", "C -1.551 1.808 1.634", "C 1.552 1.808 1.634", "Si -1.528 -2.154 -1.462", "Si 1.528 -2.154 -1.462", "Si 0.000 0.003 -3.033", "Si -1.548 2.204 -1.425", "Si 1.547 2.204 -1.425", "Si 3.077 0.029 0.005", "Si -3.077 0.029 0.005", "C 0.000 -0.394 3.290", "Si 0.000 2.879 1.750", "C -1.546 -2.583 1.630", "C 1.546 -2.583 1.630"], "at_the_reference": ["Ga 0.000 0.000 0.000", "C 1.628 -1.153 0.000", "C -1.628 -1.153 0.000", "C 0.000 1.152 -1.639", "C 0.000 1.152 1.639", "Si 1.553 -2.181 -1.527", "Si 1.553 -2.181 1.527", "Si 1.530 2.180 -1.551", "Si 1.530 2.180 1.551", "Si 3.082 -0.018 0.000", "Si -1.553 -2.181 -1.527", "Si -3.082 -0.018 0.000", "Si -1.553 -2.181 1.527", "Si -1.530 2.180 -1.551", "Si -1.530 2.180 1.551", "Si 0.000 0.013 -3.092", "Si 0.000 0.013 3.092"]}, "notes_on_the_results": {"doubts": ["The two farthest sites differ by 0.061 eV, or 38% of the largest energy near the fault, so the reference is that uncertain."]}, "run_times": ["r²SCAN relaxation of the perfect crystal, in the DFT code (2 atoms): 8 s on 8 vCPUs (AMD EPYC).", "a search of a boundary's structures on the learned potential PET-MAD (44 atoms): 53 s on 16 vCPUs (Intel Xeon).", "r²SCAN relaxation of a fault, with single points of it and of the perfect crystal, in the DFT code (44 atoms): 201 s on 16 vCPUs (AMD EPYC).", "a search of a guest's sites and forms on the learned potential PET-MAD (352 atoms): 156 s on 16 vCPUs (Intel Xeon).", "r²SCAN runs of the wide cell without a guest, in the DFT code, 2 runs (352 atoms): 87 to 88 s each on 16 vCPUs (AMD EPYC, Intel Xeon).", "r²SCAN relaxation and single point of a guest at one site, in the DFT code, 6 runs (352 atoms): 254 to 579 s each on 16 vCPUs (AMD EPYC, Intel Xeon).", "HSE06 single points on r²SCAN's structures, in the DFT code (352 atoms): 56 s on one H100.", "PBEsol search for the perfect crystal's volume, in the DFT code (2 atoms): 3 s on 8 vCPUs (AMD EPYC).", "PBEsol single points on r²SCAN's structures, in the DFT code, 3 runs (352 atoms): 325 to 787 s each on 16 vCPUs (AMD EPYC 9755, Intel Xeon)."]}